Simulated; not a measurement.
{"series": "Adsorption of NHx on hydroxylated monoclinic HfO₂(-111), with 2.3 terminal OH and 2.3 bridging OH per nm²", "what_changes": "the number of H", "about": "These values are gathered from the members' own records, and the series may have further members that aren't given here. A pair of members is compared in the methods that have both. The methods disagree on it if two put it in opposite orders, each by more than any stated margin, and it's otherwise too close to tell if one is within that margin. Signs are counted likewise. A percentage is null where the mean size is within the margin. Agreement between methods doesn't show that they're right.", "quantities": [{"quantity": "adsorption energy, in eV", "methods_and_checks": ["Plane-wave PAW DFT, with one adsorbate in a periodic slab's cell. A learned potential proposed the poses, r²SCAN+rVV10 relaxed the best, and the other functionals took its lowest structure, which they relaxed again on metals and left as it was elsewhere, so another form may be lower in them. Each value is for the lowest structure found in which the adsorbate stays whole, counted from the clean slab and the free adsorbate, and is negative for binding. A member that reacted in every start, or in effect in its lowest structure, is missing. Reactions weren't searched for and no barrier was calculated, so a member with no remark on a lower product may be only metastable too. Members can also differ in their cell, as each one's coverage shows, and unlike surfaces in their slab's thickness and in how fully they're ended."], "members": [{"member": "N", "note": "0.8 per nm²; N bonded to the surface's Hf at 2.20 Å, with 2 Hf–O bonds of the slab opened, reaching below the outermost atoms; its class is unchecked against measurements", "r²SCAN+rVV10": -1.66, "rev-vdW-DF2": -2.0, "RPBE-D3": -1.8, "HSE06-D3": -1.72, "ωB97M-V": -1.5}, {"member": "NH", "note": "0.8 per nm²; N bonded to the surface's Hf at 2.16 Å; its class is unchecked against measurements", "r²SCAN+rVV10": -2.07, "rev-vdW-DF2": -2.23, "RPBE-D3": -1.86, "HSE06-D3": -2.09, "ωB97M-V": -2.05}, {"member": "NH2", "note": "0.8 per nm²; N bonded to the surface's Hf at 2.30 Å, hydrogen-bonded; its class is unchecked against measurements", "r²SCAN+rVV10": -1.31, "rev-vdW-DF2": -1.24, "RPBE-D3": -1.1, "HSE06-D3": -1.22, "ωB97M-V": -1.26}, {"member": "NH3", "note": "0.8 per nm²; N bonded to the surface's Hf at 2.35 Å, hydrogen-bonded; its class is unchecked against measurements", "r²SCAN+rVV10": -1.47, "rev-vdW-DF2": -1.32, "RPBE-D3": -1.26, "HSE06-D3": -1.44, "ωB97M-V": -1.49}], "agreement": {"margin": 0.05, "all methods": {"on_each_member's_sign": {"agree": 4, "disagree": 0}, "on_each_pair's_order": {"agree": 5, "disagree": 0, "too_close_to_tell": 1}}, "rev-vdW-DF2 against r²SCAN+rVV10": {"on_each_member's_sign": {"agree": 4, "disagree": 0}, "on_each_pair's_order": {"agree": 6, "disagree": 0}, "mean_difference": -0.07, "mean_absolute_difference_as_percent_of_the_mean_size": 11.1, "mean_absolute_difference_in_changes_between_members_as_percent_of_their_mean_size": 68.8}, "RPBE-D3 against r²SCAN+rVV10": {"on_each_member's_sign": {"agree": 4, "disagree": 0}, "on_each_pair's_order": {"agree": 6, "disagree": 0}, "mean_difference": 0.122, "mean_absolute_difference_as_percent_of_the_mean_size": 11.8, "mean_absolute_difference_in_changes_between_members_as_percent_of_their_mean_size": 42.5}, "HSE06-D3 against r²SCAN+rVV10": {"on_each_member's_sign": {"agree": 4, "disagree": 0}, "on_each_pair's_order": {"agree": 6, "disagree": 0}, "mean_difference": 0.01, "mean_absolute_difference_as_percent_of_the_mean_size": 3.1, "mean_absolute_difference_in_changes_between_members_as_percent_of_their_mean_size": 20.2}, "ωB97M-V against r²SCAN+rVV10": {"on_each_member's_sign": {"agree": 4, "disagree": 0}, "on_each_pair's_order": {"agree": 5, "disagree": 0, "too_close_to_tell": 1}, "mean_difference": 0.0525, "mean_absolute_difference_as_percent_of_the_mean_size": 3.8, "mean_absolute_difference_in_changes_between_members_as_percent_of_their_mean_size": 23.1}}}]}